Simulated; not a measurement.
{"series": "The slip by [1 0 0] on (0 0 1) in fluorite-type NiSi2, by normal strain", "what_changes": "the normal strain", "about": "These values are gathered from the members' own records, and the series may have further members that aren't given here. A pair of members is compared in the methods that have both. The methods disagree on it if two put it in opposite orders, each by more than any stated margin, and it's otherwise too close to tell if one is within that margin. Signs are counted likewise. A percentage is null where the mean size is within the margin. Agreement between methods doesn't show that they're right.", "quantities": [{"quantity": "the highest energy on the straight path, in mJ/m²", "methods_and_checks": [{"for": ["−3% of normal strain", "+3% of normal strain"], "about": "r²SCAN relaxed a member in the DFT code, with plane waves and PAW, and any other functional is a single point on that structure, scaled to its own volume but for HSE06 and TASK. The strain lies along the normal, with the plane's lattice held. Every functional's energy is at r²SCAN's constant normal stress, and counts the work done against that, which is most of the strain's effect, so their agreement on it says little. The energy of slip hasn't been checked against measurements. The effect of strain or of carriers hasn't been checked against measurements."}, {"for": ["none"], "about": "r²SCAN relaxed a member in the DFT code, with plane waves and PAW, and any other functional is a single point on that structure, scaled to its own volume but for HSE06 and TASK. The energy of slip hasn't been checked against measurements."}], "members": [{"member": "−3% of normal strain", "r2SCAN": 1897.0, "PBEsol": 1729.0, "RPBE": 1603.0, "LDA": 1766.0}, {"member": "none", "r2SCAN": 1725.0, "PBEsol": 1591.0, "RPBE": 1443.0, "LDA": 1628.0}, {"member": "+3% of normal strain", "r2SCAN": 1605.0, "PBEsol": 1471.0, "RPBE": 1317.0, "LDA": 1521.0}], "agreement": {"margin": 5.0, "all methods": {"on_each_member's_sign": {"agree": 3, "disagree": 0}, "on_each_pair's_order": {"agree": 3, "disagree": 0}}, "PBEsol against r2SCAN": {"on_each_member's_sign": {"agree": 3, "disagree": 0}, "on_each_pair's_order": {"agree": 3, "disagree": 0}, "mean_difference": -145.0, "mean_absolute_difference_as_percent_of_the_mean_size": 8.3, "mean_absolute_difference_in_changes_between_members_as_percent_of_their_mean_size": 11.6}, "RPBE against r2SCAN": {"on_each_member's_sign": {"agree": 3, "disagree": 0}, "on_each_pair's_order": {"agree": 3, "disagree": 0}, "mean_difference": -288.0, "mean_absolute_difference_as_percent_of_the_mean_size": 16.5, "mean_absolute_difference_in_changes_between_members_as_percent_of_their_mean_size": 4.1}, "LDA against r2SCAN": {"on_each_member's_sign": {"agree": 3, "disagree": 0}, "on_each_pair's_order": {"agree": 3, "disagree": 0}, "mean_difference": -104.0, "mean_absolute_difference_as_percent_of_the_mean_size": 6.0, "mean_absolute_difference_in_changes_between_members_as_percent_of_their_mean_size": 16.1}}}, {"quantity": "the highest energy on the path that relaxes sideways, in mJ/m²", "methods_and_checks": [{"for": ["−3% of normal strain", "+3% of normal strain"], "about": "r²SCAN relaxed a member in the DFT code, with plane waves and PAW, and any other functional is a single point on that structure, scaled to its own volume but for HSE06 and TASK. The strain lies along the normal, with the plane's lattice held. Every functional's energy is at r²SCAN's constant normal stress, and counts the work done against that, which is most of the strain's effect, so their agreement on it says little. The energy of slip hasn't been checked against measurements. The effect of strain or of carriers hasn't been checked against measurements."}, {"for": ["none"], "about": "r²SCAN relaxed a member in the DFT code, with plane waves and PAW, and any other functional is a single point on that structure, scaled to its own volume but for HSE06 and TASK. The energy of slip hasn't been checked against measurements."}], "members": [{"member": "−3% of normal strain", "r2SCAN": 1720.0, "PBEsol": 1580.0, "RPBE": 1458.0, "LDA": 1604.0}, {"member": "none", "r2SCAN": 1595.0, "PBEsol": 1440.0, "RPBE": 1305.0, "LDA": 1487.0}, {"member": "+3% of normal strain", "r2SCAN": 1507.0, "PBEsol": 1405.0, "RPBE": 1231.0, "LDA": 1450.0}], "agreement": {"margin": 5.0, "all methods": {"on_each_member's_sign": {"agree": 3, "disagree": 0}, "on_each_pair's_order": {"agree": 3, "disagree": 0}}, "PBEsol against r2SCAN": {"on_each_member's_sign": {"agree": 3, "disagree": 0}, "on_each_pair's_order": {"agree": 3, "disagree": 0}, "mean_difference": -132.0, "mean_absolute_difference_as_percent_of_the_mean_size": 8.2, "mean_absolute_difference_in_changes_between_members_as_percent_of_their_mean_size": 24.9}, "RPBE against r2SCAN": {"on_each_member's_sign": {"agree": 3, "disagree": 0}, "on_each_pair's_order": {"agree": 3, "disagree": 0}, "mean_difference": -276.0, "mean_absolute_difference_as_percent_of_the_mean_size": 17.2, "mean_absolute_difference_in_changes_between_members_as_percent_of_their_mean_size": 13.1}, "LDA against r2SCAN": {"on_each_member's_sign": {"agree": 3, "disagree": 0}, "on_each_pair's_order": {"agree": 3, "disagree": 0}, "mean_difference": -93.7, "mean_absolute_difference_as_percent_of_the_mean_size": 5.8, "mean_absolute_difference_in_changes_between_members_as_percent_of_their_mean_size": 27.7}}}]}